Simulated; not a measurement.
{"material": "Ia-3 Sc₂O₃(100) on R-3m BaNiF₆(10-10)", "family": "junctions of semiconductors and insulators", "design": {"substrate": "BaNiF6", "film": "Sc2O3", "fit": 1}, "method": "One abrupt interface between two stoichiometric slabs in vacuum, at 0 K, with the film strained to the substrate. Indices are on the axes of each space group's standard setting. Each crystal was relaxed beforehand in r²SCAN+rVV10 in VASP. The learned potential PET-MAD ranked its faces and endings, and with D3 chose the arrangement, and but for magnetic metals and some other magnets set the film's thinning and inner displacements and each slab's far face, which DFT holds as they are. r²SCAN+rVV10 in our DFT code (PAW, 480 eV, dipole correction) relaxed up to 6 Å on each side of the interface, and the same atoms of each slab alone, for up to three pairs of endings. The values are those of the pair with the highest work of separation less the cost of its two cuts, which is the potential's less what the bare slabs gain in DFT. Band edges are those of the unstrained bulk crystals in HSE06, plus any spin–orbit shift from r²SCAN in VASP, lined up by the atoms' potentials in each slab's middle, and followed to the interface along any field there.", "check_against_measurements": {"summary": "The valence offsets were compared with published measurements on 103 pairs, whatever face was measured, and the conduction offsets on 40, many of them derived from measured gaps. They were 0.91 and 0.93 eV off (root mean square). Half of the valence offsets were within 0.38 eV, but 19 missed by over 1 eV, and the worst by 3.9 eV. Sorted afterwards, those with a face that is said to be made neutral by a partly filled plane, or with a warning of a field, did no better than predicting no change, and those with a gap of over 6 eV were about 1.2 eV off. The work and the dipole are unchecked. About a fifth of the library was added after this comparison: most of its magnets, ordered alloys and semimetals, every crystal of over 24 atoms, and those with Pr, Nd or a noble gas.", "properties": {"valence offset": {"bar": "missed, with a mean error in a change of 0.92 eV, against a bar of 0.35 and 1.76 for predicting no change", "least_change_taken_as_resolved": "0.95 eV"}, "conduction offset": {"bar": "missed, with a mean error in a change of 0.70 eV, against a bar of 0.35 and 1.42 for predicting no change", "least_change_taken_as_resolved": "0.95 eV"}}}, "warnings": ["Only those faces of Sc₂O₃ that have small cells were tried, so it may have one of lower energy.", "Nothing tests how far the two crystals would react in time, or whether this interface could be grown. Other faces, endings or oxygen contents can give very different values."], "caution": "Some of these results are doubtful; see the notes after them.", "substrate": {"formula": "BaNiF6", "space_group": "R-3m", "lattice_lengths_A": [7.248, 7.248, 6.913], "face": "(10-10)", "cells_in_the_ending": 1, "outer_planes_before_relaxing": "F, F₂ at 0.7 Å, BaNi at 1.4 Å, F₃ at 2.1 Å (the cut goes through a plane of F₃, and leaves it partly filled, with F)", "on_the_relaxed_bare_face": "each element's outermost atom lies at a depth of 0.0 Å for F, 1.4 Å for Ni and 1.5 Å for Ba", "hse06_gap_eV": 3.98, "r2scan_rvv10_gap_without_spin_orbit_coupling_eV": 2.13, "spin_orbit_coupling_included": true, "bare_ionisation_energy_eV": 10.65, "bare_electron_affinity_eV": 6.67}, "film": {"formula": "Sc2O3", "space_group": "Ia-3", "lattice_lengths_A": [9.841, 9.841, 9.841], "face": "(100)", "cells_in_the_ending": 1, "outer_planes_before_relaxing": "O₂, Sc₂ at 1.2 Å, Sc₂ at 1.5 Å, O₆ at 2.3 Å (the cut goes through a plane of O₈, and leaves it partly filled, with O₂)", "on_the_relaxed_bare_face": "each element's outermost atom lies at a depth of 0.0 Å for O and 1.1 Å for Sc", "note": "The lattice lengths are the unstrained crystal's, and the bare levels the strained film's.", "hse06_gap_eV": 5.69, "r2scan_rvv10_gap_without_spin_orbit_coupling_eV": 4.42, "spin_orbit_coupling_included": false, "bare_ionisation_energy_eV": 8.06, "bare_electron_affinity_eV": 2.37}, "fit": "1 cell of Sc₂O₃(100) on 2 of BaNiF₆(10-10), with [010] along [1-213], in 100.2 Å² and 304 atoms; the film is strained by +4.2% and −0.7% in the plane and −1.5% along its normal", "values": {"valence_offset_eV": 2.1, "conduction_offset_eV": 3.81, "work_of_separation_J_per_m2": 0.99, "shortest_distance_across_A": 2.12, "interface_dipole_eV": -0.49, "alignment": "staggered (type II), with the lower conduction edge in BaNiF₆ and the higher valence edge in Sc₂O₃"}, "standard_errors": {"work_of_separation_J_per_m2": 0.05, "valence_offset_eV": 0.26, "conduction_offset_eV": 0.26, "interface_dipole_eV": 0.54, "shortest_distance_across_A": 0.01}, "definitions": {"valence_offset_eV": "The film's valence edge less the substrate's.", "conduction_offset_eV": "The film's conduction edge less the substrate's.", "work_of_separation_J_per_m2": "The energy to part the interface into two relaxed slabs, with the film still strained.", "shortest_distance_across_A": "The shortest distance between an atom of the substrate and one of the film.", "interface_dipole_eV": "How far joining raises the film's levels against the substrate's, from where a common vacuum level puts them.", "standard_errors": "Rough allowances for tied endings, a field in a slab, charge in r²SCAN's bands or a semimetal's gap on the k-mesh. They aren't statistical, and leave out the method's own error."}, "search": ["the learned potential PET-MAD, with D3's dispersion, relaxed 30 placings of 2 pairs of endings, and has a work of separation of 1.03 J/m² for this one", "BaNiF₆ ends, before relaxing and in one cell of its face, in F, F₂ at 0.7 Å, BaNi at 1.4 Å, F₃ at 2.1 Å (the cut goes through a plane of F₃, and leaves it partly filled, with F)", "Sc₂O₃ ends, before relaxing and in one cell of its face, in O₂, Sc₂ at 1.2 Å, Sc₂ at 1.5 Å, O₆ at 2.3 Å (the cut goes through a plane of O₈, and leaves it partly filled, with O₂)"], "other_endings": ["in the same DFT with Sc₂O₃ ending in O, Sc₂ at 1.2 Å, Sc₂ at 1.5 Å, O₇ at 2.3 Å (the cut goes through a plane of O₈, and leaves it partly filled, with O), which ranks 0.02 J/m² behind: valence offset +2.63 eV, conduction offset +4.33 eV, dipole −1.57 eV and work of separation 1.09 J/m², with a bare ionisation energy of 6.45 eV for Sc₂O₃ and Sc–F nearest across (its joined cell's furthest atom, of F, moved 1.47 Å; less sure, for a field in a slab, next to no gap in the joined cell and a rearranged joined cell)", "another pair of endings ties with the first, in this ranking or in the potential's alone, so its values could have come first"], "bonding": "shortest distance across 2.12 Å (Sc–F, the film's atom first); contacts within 1.17 times their covalent radii and 0.7 Å of both atoms' shortest: Sc–F 8.0 per nm² at 2.12–2.55 Å, O–Ba 1.0 per nm² at 2.59 Å", "structure": {"cell_A": [[6.913, 7.248, 0.0], [-6.913, 7.248, 0.0], [0.0, 0.0, 56.0]], "symbols": "F F F Ba Ni F F F F F F Ba Ni F F F F F F Ba Ni F F F F F F Ba Ni F F F F F F Ba Ni F F F F F F Ba Ni F F F F F F Ba Ni F F F F F F Ba Ni F F F F F F Ba Ni F F F F F F Ba Ni F F F F F F Ba Ni F F F F F F Ba Ni F F F F F F Ba Ni F F F F F F Ba Ni F F F F F F Ba Ni F F F F F F Ba Ni F F F F F F Ba Ni F F F F F F Ba Ni F F F O O Sc Sc Sc Sc O O O O O O O O O O Sc Sc Sc Sc Sc Sc Sc Sc O O O O O O O O O O O O Sc Sc Sc Sc Sc Sc Sc Sc O O O O O O O O O O O O Sc Sc Sc Sc Sc Sc Sc Sc O O O O O O O O O O O O Sc Sc Sc Sc Sc Sc Sc Sc O O O O O O O O O O O O Sc Sc Sc Sc Sc Sc Sc Sc O O O O O O O O O O O O Sc Sc Sc Sc Sc Sc Sc Sc O O O O O O O O O O O O Sc Sc Sc Sc Sc Sc Sc Sc O O O O O O O O O O Sc Sc Sc Sc O O", "substrate_atoms": 144, "positions_from_the_learned_potential_A": [[4.55, 7.25, 7.29], [-0.21, 8.47, 7.98], [-0.19, 13.29, 7.98], [2.16, 7.25, 8.86], [5.65, 7.25, 8.68], [0.1, 3.63, 9.43], [4.6, 5.97, 9.39], [-2.33, 8.52, 9.4], [2.23, 4.85, 10.04], [2.23, 2.41, 10.04], [6.69, 7.25, 10.15], [-2.23, 10.87, 10.86], [1.19, 3.62, 10.81], [2.38, 7.25, 11.56], [0.16, 2.38, 11.56], [0.16, 4.86, 11.57], [-2.41, 8.49, 12.25], [4.51, 6.01, 12.25], [2.29, 3.62, 12.23], [6.9, 7.25, 12.97], [3.45, 7.25, 12.98], [-2.21, 10.87, 13.64], [2.4, 6.01, 13.7], [-4.52, 8.49, 13.7], [-0.09, 12.11, 14.36], [-0.09, 9.63, 14.36], [4.52, 7.25, 14.41], [2.3, 3.62, 15.07], [-1.15, 10.87, 15.07], [0.09, 7.25, 15.74], [-2.21, 9.63, 15.79], [-2.21, 12.11, 15.79], [-4.7, 8.49, 16.45], [2.21, 6.01, 16.45], [-0.09, 10.87, 16.5], [4.61, 7.25, 17.17], [1.15, 7.25, 17.17], [2.4, 3.62, 17.83], [0.09, 6.01, 17.88], [0.09, 1.24, 17.88], [4.52, 4.86, 18.54], [-2.4, 9.63, 18.54], [2.21, 7.25, 18.6], [0.0, 10.87, 19.26], [-3.46, 10.87, 19.26], [4.7, 7.25, 19.92], [-4.52, 9.63, 19.97], [2.4, 4.86, 19.97], [-0.09, 8.49, 20.64], [-0.09, 13.26, 20.64], [-2.4, 10.87, 20.69], [2.31, 7.24, 21.26], [5.77, 7.25, 21.34], [0.06, 3.72, 22.31], [4.73, 6.04, 22.16], [-2.2, 8.47, 22.11], [2.18, 5.0, 22.99], [2.17, 2.46, 22.89], [-0.03, 0.04, 22.73], [-2.37, 10.82, 23.4], [1.18, 3.7, 23.72], [2.56, 7.64, 25.23], [0.19, 2.44, 24.49], [0.14, 4.89, 24.56], [-2.36, 8.5, 25.1], [4.63, 6.27, 25.89], [2.34, 3.68, 25.07], [-6.68, 7.1, 25.19], [4.04, 7.91, 26.22], [3.15, 7.41, 27.72], [-4.61, 8.38, 26.47], [-2.53, 7.21, 27.25], [-2.36, 7.25, 7.29], [-0.21, 1.22, 7.98], [-0.19, 6.04, 7.98], [-4.75, 7.25, 8.86], [-1.27, 7.25, 8.68], [0.1, 10.87, 9.43], [-2.32, 5.97, 9.39], [4.59, 8.52, 9.4], [2.23, 12.09, 10.04], [2.23, 9.66, 10.04], [-0.22, 7.25, 10.15], [-2.23, 3.63, 10.86], [1.19, 10.87, 10.81], [-4.53, 7.25, 11.56], [0.16, 9.63, 11.56], [0.16, 12.11, 11.57], [4.5, 8.49, 12.25], [-2.41, 6.01, 12.25], [2.29, 10.87, 12.23], [-0.01, 7.25, 12.97], [-3.46, 7.25, 12.98], [-2.21, 3.62, 13.64], [-4.52, 6.01, 13.7], [2.4, 8.49, 13.7], [-0.09, 4.86, 14.36], [-0.09, 2.39, 14.36], [-2.4, 7.25, 14.41], [2.3, 10.87, 15.07], [-1.15, 3.62, 15.07], [-6.82, 7.25, 15.74], [-2.21, 2.39, 15.79], [-2.21, 4.86, 15.79], [2.21, 8.49, 16.45], [-4.7, 6.01, 16.45], [-0.09, 3.62, 16.5], [-2.3, 7.25, 17.17], [-5.76, 7.25, 17.17], [2.4, 10.87, 17.83], [0.09, 13.26, 17.88], [0.09, 8.49, 17.88], [-2.4, 4.86, 18.54], [4.52, 9.63, 18.54], [-4.7, 7.25, 18.6], [-0.0, 3.62, 19.26], [3.46, 10.87, 19.26], [-2.21, 7.25, 19.92], [2.4, 9.63, 19.97], [-4.52, 4.86, 19.97], [-0.09, 1.24, 20.64], [-0.09, 6.01, 20.64], [-2.4, 3.62, 20.69], [-4.58, 7.25, 21.25], [-1.14, 7.24, 21.36], [0.03, 10.82, 22.06], [-2.21, 6.01, 22.1], [4.72, 8.5, 22.08], [2.12, 12.1, 22.79], [2.17, 9.57, 22.8], [-0.06, 7.22, 22.79], [-2.37, 3.66, 23.39], [1.1, 10.82, 23.49], [-4.3, 7.22, 24.14], [0.03, 9.59, 24.22], [-0.02, 12.01, 24.24], [4.85, 8.5, 24.77], [-2.29, 5.96, 25.08], [2.15, 10.84, 24.9], [0.06, 7.38, 25.53], [-3.42, 7.18, 25.69], [-4.51, 5.92, 26.3], [3.65, 9.62, 26.68], [5.75, 8.27, 27.15], [4.46, 5.6, 48.71], [1.18, 5.57, 48.7], [-0.25, 5.3, 47.54], [-1.02, 13.12, 47.54], [-4.09, 5.58, 47.16], [2.82, 5.59, 47.61], [0.81, 12.35, 46.96], [2.76, 3.6, 46.63], [2.88, 7.56, 46.63], [-2.08, 6.06, 46.95], [6.23, 7.59, 46.58], [-0.59, 3.57, 46.59], [1.01, 5.64, 46.01], [-4.29, 7.18, 46.1], [4.63, 5.52, 46.01], [3.02, 11.23, 46.09], [4.51, 7.49, 45.43], [1.13, 3.67, 45.43], [-2.43, 7.26, 45.26], [1.16, 11.15, 45.26], [-2.05, 3.91, 45.27], [-2.75, 10.98, 45.25], [-6.14, 7.25, 45.27], [1.48, 7.43, 45.26], [1.18, 1.8, 44.42], [-0.52, 7.36, 44.44], [4.46, 9.37, 44.42], [-0.75, 11.05, 44.44], [-2.65, 5.68, 44.07], [1.38, 12.74, 44.07], [2.96, 7.07, 43.97], [2.68, 4.09, 43.97], [1.34, 9.34, 44.18], [-0.51, 3.97, 43.85], [6.16, 7.19, 43.85], [-2.61, 9.08, 44.18], [-0.63, 9.21, 43.34], [-0.64, 1.96, 43.24], [-4.34, 9.47, 42.92], [-0.42, 12.58, 42.92], [3.07, 8.94, 42.92], [-0.85, 5.83, 42.92], [2.82, 5.58, 42.54], [-4.09, 5.58, 42.53], [0.86, 5.43, 41.87], [2.68, 10.77, 41.91], [-3.95, 7.64, 41.91], [4.79, 5.73, 41.87], [4.86, 9.1, 41.77], [0.78, 2.07, 41.77], [-0.71, 7.72, 41.77], [-0.56, 10.69, 41.77], [1.02, 12.97, 41.39], [2.67, 7.45, 41.42], [-2.29, 5.44, 41.39], [2.97, 3.71, 41.42], [-2.36, 7.4, 40.5], [1.09, 11.02, 40.5], [4.55, 7.39, 40.5], [1.1, 3.77, 40.5], [-2.13, 11.28, 40.48], [-2.6, 3.51, 40.52], [0.86, 7.13, 40.48], [-5.58, 7.66, 40.52], [1.17, 9.07, 39.61], [6.43, 7.33, 39.58], [-2.44, 9.34, 39.61], [-0.79, 3.83, 39.58], [4.24, 5.69, 39.23], [1.4, 5.47, 39.23], [-4.01, 7.07, 39.23], [2.74, 11.34, 39.23], [1.33, 2.11, 39.13], [-0.5, 11.27, 39.08], [-0.77, 7.14, 39.08], [4.32, 9.05, 39.13], [-0.63, 1.96, 38.41], [-0.63, 9.21, 38.44], [2.58, 9.47, 38.07], [-0.39, 5.32, 38.08], [-3.85, 8.94, 38.07], [-0.87, 13.1, 38.08], [-4.09, 5.58, 37.74], [2.82, 5.58, 37.71], [0.86, 12.68, 37.02], [2.68, 3.52, 37.07], [2.96, 7.64, 37.07], [-2.13, 5.73, 37.02], [-2.05, 9.1, 36.92], [0.78, 9.32, 36.92], [6.2, 7.72, 36.92], [-0.56, 3.45, 36.92], [1.02, 5.72, 36.54], [-4.24, 7.45, 36.57], [4.62, 5.44, 36.54], [2.97, 10.96, 36.57], [4.55, 7.4, 35.65], [1.09, 3.77, 35.65], [-2.36, 7.39, 35.65], [1.1, 11.02, 35.65], [-2.13, 4.04, 35.63], [-2.6, 10.75, 35.67], [-6.06, 7.13, 35.63], [1.33, 7.66, 35.67], [1.17, 1.82, 34.77], [-0.48, 7.33, 34.73], [4.48, 9.34, 34.77], [-0.79, 11.08, 34.73], [-2.67, 5.69, 34.38], [1.4, 12.72, 34.38], [2.9, 7.07, 34.38], [2.74, 4.09, 34.38], [1.33, 9.36, 34.29], [-0.5, 4.02, 34.24], [6.14, 7.14, 34.24], [-2.6, 9.05, 34.28], [-0.64, 9.2, 33.58], [-0.64, 1.96, 33.61], [-4.31, 9.44, 33.19], [-0.38, 12.56, 33.19], [3.03, 8.98, 33.2], [-0.89, 5.84, 33.17], [2.8, 5.58, 32.79], [-4.09, 5.58, 32.85], [0.84, 5.44, 31.95], [2.69, 10.8, 32.23], [-3.98, 7.6, 32.29], [4.77, 5.7, 32.01], [4.85, 9.11, 32.14], [0.79, 2.06, 32.09], [-0.75, 7.71, 32.17], [-0.51, 10.69, 32.18], [1.01, 13.0, 31.73], [2.68, 7.44, 31.74], [-2.28, 5.41, 31.72], [2.93, 3.73, 31.73], [-2.35, 7.28, 30.68], [1.1, 11.11, 30.69], [4.62, 7.56, 30.92], [1.0, 3.6, 30.85], [-2.01, 11.05, 30.88], [-2.68, 3.55, 30.72], [0.71, 7.36, 30.84], [-5.52, 7.59, 30.79], [1.14, 9.14, 30.08], [6.42, 7.56, 30.05], [-2.44, 9.24, 30.17], [-0.79, 3.62, 29.95], [-4.03, 7.16, 29.58], [2.71, 11.19, 29.47], [1.4, 2.22, 29.32], [-0.57, 11.24, 29.57], [-0.71, 7.23, 29.49], [4.23, 8.99, 29.53], [-0.69, 1.9, 28.92], [-0.69, 9.33, 28.71], [2.44, 9.46, 28.41], [-3.76, 8.8, 28.38], [-2.33, 9.84, 27.69], [0.78, 9.1, 27.44]], "relaxed_positions_A": [[4.55, 7.25, 7.29], [-0.21, 8.47, 7.98], [-0.19, 13.29, 7.98], [2.16, 7.25, 8.86], [5.65, 7.25, 8.68], [0.1, 3.63, 9.43], [4.6, 5.97, 9.39], [-2.33, 8.52, 9.4], [2.23, 4.85, 10.04], [2.23, 2.41, 10.04], [6.69, 7.25, 10.15], [-2.23, 10.87, 10.86], [1.19, 3.62, 10.81], [2.38, 7.25, 11.56], [0.16, 2.38, 11.56], [0.16, 4.86, 11.57], [-2.41, 8.49, 12.25], [4.51, 6.01, 12.25], [2.29, 3.62, 12.23], [6.9, 7.25, 12.97], [3.45, 7.25, 12.98], [-2.21, 10.87, 13.64], [2.4, 6.01, 13.7], [-4.52, 8.49, 13.7], [-0.09, 12.11, 14.36], [-0.09, 9.63, 14.36], [4.52, 7.25, 14.41], [2.3, 3.62, 15.07], [-1.15, 10.87, 15.07], [0.09, 7.25, 15.74], [-2.21, 9.63, 15.79], [-2.21, 12.11, 15.79], [-4.7, 8.49, 16.45], [2.21, 6.01, 16.45], [-0.09, 10.87, 16.5], [4.61, 7.25, 17.17], [1.15, 7.25, 17.17], [2.4, 3.62, 17.83], [0.09, 6.01, 17.88], [0.09, 1.24, 17.88], [4.52, 4.86, 18.54], [-2.4, 9.63, 18.54], [2.21, 7.25, 18.6], [0.0, 10.87, 19.26], [-3.46, 10.87, 19.26], [4.7, 7.25, 19.92], [-4.52, 9.63, 19.97], [2.4, 4.86, 19.97], [-0.09, 8.49, 20.64], [-0.09, 13.26, 20.64], [-2.4, 10.87, 20.69], [2.32, 7.28, 21.34], [5.77, 7.26, 21.34], [0.13, 3.8, 22.23], [4.71, 6.05, 22.12], [-2.19, 8.5, 22.03], [2.27, 4.99, 22.97], [2.25, 2.48, 22.68], [-0.04, 0.02, 22.74], [-2.27, 10.87, 23.32], [1.26, 3.65, 23.6], [2.59, 7.74, 24.82], [0.24, 2.36, 24.25], [0.25, 4.8, 24.52], [-2.09, 8.59, 24.66], [4.47, 6.18, 25.54], [2.41, 3.46, 24.95], [-6.71, 7.11, 25.28], [3.9, 7.81, 26.05], [2.8, 7.21, 27.34], [-6.12, 8.82, 27.23], [-2.41, 8.2, 27.12], [-2.36, 7.25, 7.29], [-0.21, 1.22, 7.98], [-0.19, 6.04, 7.98], [-4.75, 7.25, 8.86], [-1.27, 7.25, 8.68], [0.1, 10.87, 9.43], [-2.32, 5.97, 9.39], [4.59, 8.52, 9.4], [2.23, 12.09, 10.04], [2.23, 9.66, 10.04], [-0.22, 7.25, 10.15], [-2.23, 3.63, 10.86], [1.19, 10.87, 10.81], [-4.53, 7.25, 11.56], [0.16, 9.63, 11.56], [0.16, 12.11, 11.57], [4.5, 8.49, 12.25], [-2.41, 6.01, 12.25], [2.29, 10.87, 12.23], [-0.01, 7.25, 12.97], [-3.46, 7.25, 12.98], [-2.21, 3.62, 13.64], [-4.52, 6.01, 13.7], [2.4, 8.49, 13.7], [-0.09, 4.86, 14.36], [-0.09, 2.39, 14.36], [-2.4, 7.25, 14.41], [2.3, 10.87, 15.07], [-1.15, 3.62, 15.07], [-6.82, 7.25, 15.74], [-2.21, 2.39, 15.79], [-2.21, 4.86, 15.79], [2.21, 8.49, 16.45], [-4.7, 6.01, 16.45], [-0.09, 3.62, 16.5], [-2.3, 7.25, 17.17], [-5.76, 7.25, 17.17], [2.4, 10.87, 17.83], [0.09, 13.26, 17.88], [0.09, 8.49, 17.88], [-2.4, 4.86, 18.54], [4.52, 9.63, 18.54], [-4.7, 7.25, 18.6], [0.0, 3.62, 19.26], [3.46, 10.87, 19.26], [-2.21, 7.25, 19.92], [2.4, 9.63, 19.97], [-4.52, 4.86, 19.97], [-0.09, 1.24, 20.64], [-0.09, 6.01, 20.64], [-2.4, 3.62, 20.69], [-4.58, 7.27, 21.33], [-1.14, 7.25, 21.35], [0.16, 10.83, 22.0], [-2.2, 6.03, 22.1], [4.73, 8.51, 22.07], [2.2, 12.19, 22.76], [2.33, 9.7, 22.77], [-0.06, 7.23, 22.78], [-2.25, 3.79, 23.58], [1.2, 10.89, 23.45], [-4.29, 7.31, 24.16], [0.19, 9.62, 24.16], [0.03, 12.05, 24.17], [4.94, 8.55, 24.82], [-2.1, 5.94, 25.3], [2.21, 10.99, 24.89], [0.15, 7.33, 25.52], [-3.23, 7.59, 25.57], [-4.46, 6.89, 26.71], [3.51, 9.49, 26.64], [5.36, 7.82, 27.22], [4.35, 5.44, 48.71], [1.08, 5.41, 48.71], [-0.35, 5.14, 47.54], [-1.13, 12.96, 47.54], [-4.19, 5.42, 47.17], [2.72, 5.43, 47.61], [0.71, 12.2, 46.96], [2.66, 3.45, 46.63], [2.78, 7.4, 46.63], [-2.18, 5.9, 46.96], [6.13, 7.44, 46.59], [-0.69, 3.41, 46.59], [0.91, 5.49, 46.01], [-4.39, 7.02, 46.1], [4.53, 5.36, 46.02], [2.91, 11.07, 46.1], [4.41, 7.34, 45.43], [1.03, 3.51, 45.43], [-2.53, 7.1, 45.26], [1.06, 10.99, 45.26], [-2.15, 3.76, 45.28], [-2.85, 10.83, 45.26], [-6.24, 7.09, 45.28], [1.38, 7.27, 45.26], [1.08, 1.64, 44.42], [-0.62, 7.21, 44.44], [4.36, 9.21, 44.42], [-0.85, 10.89, 44.44], [-2.75, 5.52, 44.08], [1.27, 12.58, 44.08], [2.86, 6.91, 43.97], [2.58, 3.94, 43.97], [1.24, 9.18, 44.18], [-0.62, 3.81, 43.85], [6.05, 7.03, 43.85], [-2.71, 8.92, 44.18], [-0.74, 9.05, 43.34], [-0.74, 1.8, 43.24], [-4.44, 9.32, 42.92], [-0.52, 12.43, 42.92], [2.96, 8.78, 42.92], [-0.95, 5.67, 42.92], [2.72, 5.43, 42.54], [-4.19, 5.42, 42.54], [0.76, 5.28, 41.87], [2.58, 10.61, 41.92], [-4.06, 7.49, 41.92], [4.68, 5.57, 41.87], [4.76, 8.94, 41.77], [0.68, 1.91, 41.77], [-0.81, 7.56, 41.77], [-0.66, 10.54, 41.78], [0.92, 12.81, 41.39], [2.57, 7.3, 41.42], [-2.39, 5.29, 41.39], [2.87, 3.55, 41.42], [-2.46, 7.24, 40.5], [0.99, 10.86, 40.5], [4.45, 7.24, 40.5], [0.99, 3.61, 40.5], [-2.23, 11.13, 40.48], [-2.7, 3.35, 40.52], [0.76, 6.97, 40.48], [-5.68, 7.5, 40.52], [1.06, 8.91, 39.62], [6.33, 7.18, 39.58], [-2.54, 9.19, 39.62], [-0.89, 3.67, 39.58], [4.14, 5.53, 39.23], [1.3, 5.31, 39.23], [-4.12, 6.91, 39.23], [2.64, 11.18, 39.23], [1.23, 1.95, 39.14], [-0.6, 11.11, 39.09], [-0.87, 6.99, 39.09], [4.21, 8.9, 39.13], [-0.74, 1.8, 38.41], [-0.74, 9.05, 38.45], [2.48, 9.32, 38.08], [-0.5, 5.16, 38.08], [-3.95, 8.78, 38.08], [-0.98, 12.94, 38.08], [-4.19, 5.43, 37.75], [2.72, 5.42, 37.71], [0.76, 12.52, 37.02], [2.58, 3.36, 37.07], [2.86, 7.49, 37.07], [-2.23, 5.57, 37.02], [-2.16, 8.94, 36.93], [0.68, 9.16, 36.93], [6.1, 7.56, 36.93], [-0.66, 3.29, 36.93], [0.92, 5.56, 36.54], [-4.35, 7.3, 36.58], [4.52, 5.29, 36.54], [2.87, 10.8, 36.58], [4.45, 7.24, 35.66], [0.99, 3.61, 35.66], [-2.46, 7.24, 35.66], [0.99, 10.86, 35.66], [-2.23, 3.88, 35.64], [-2.7, 10.6, 35.67], [-6.16, 6.97, 35.64], [1.23, 7.5, 35.67], [1.06, 1.66, 34.77], [-0.58, 7.18, 34.73], [4.37, 9.19, 34.77], [-0.89, 10.92, 34.74], [-2.78, 5.53, 34.39], [1.3, 12.56, 34.39], [2.8, 6.91, 34.38], [2.64, 3.94, 34.38], [1.23, 9.2, 34.29], [-0.6, 3.86, 34.24], [6.04, 6.99, 34.24], [-2.7, 8.9, 34.29], [-0.75, 9.06, 33.58], [-0.74, 1.8, 33.65], [-4.39, 9.3, 33.22], [-0.49, 12.41, 33.22], [2.94, 8.82, 33.22], [-0.99, 5.68, 33.23], [2.7, 5.43, 32.82], [-4.19, 5.39, 32.88], [0.73, 5.31, 31.99], [2.59, 10.63, 32.22], [-4.05, 7.43, 32.27], [4.68, 5.58, 31.99], [4.76, 8.98, 32.12], [0.68, 1.89, 32.17], [-0.9, 7.55, 32.14], [-0.64, 10.56, 32.15], [0.91, 12.83, 31.74], [2.57, 7.3, 31.73], [-2.37, 5.2, 31.71], [2.84, 3.59, 31.72], [-2.46, 6.98, 30.7], [1.0, 10.96, 30.71], [4.51, 7.43, 30.91], [0.87, 3.43, 30.93], [-2.11, 11.06, 30.84], [-2.76, 3.34, 30.71], [0.61, 7.18, 30.89], [-5.66, 7.47, 30.89], [1.01, 8.96, 30.04], [6.32, 7.39, 30.03], [-2.38, 9.08, 30.36], [-0.87, 3.4, 29.91], [-4.15, 6.99, 29.56], [2.62, 11.02, 29.46], [1.32, 1.97, 29.6], [-0.62, 11.07, 29.52], [-0.82, 7.05, 29.49], [4.1, 8.79, 29.46], [-0.71, 1.7, 28.83], [-0.71, 9.09, 28.8], [2.35, 9.33, 28.41], [-4.32, 8.41, 28.28], [-2.88, 9.74, 29.14], [0.62, 9.05, 27.41]], "largest_force_eV_per_A": 0.037}, "notes_on_the_results": {"warnings": ["BaNiF₆'s bare levels, and so the dipole, are those of its partly filled plane, and may be far from a real surface's. So may the line-up, where the crystals hardly bond.", "The slab of Sc₂O₃ carries a field, by which its levels are put 0.31 eV higher at the interface than in its middle. The values are less sure for that.", "Sc₂O₃'s bare levels, and so the dipole, are those of its partly filled plane, and may be far from a real surface's. So may the line-up, where the crystals hardly bond.", "The joined cell has next to no gap in r²SCAN, so the offsets depend on how the states there are filled.", "The joined cell has rearranged, moving an atom of F in BaNiF₆ by 1.9 Å and an atom of O in Sc₂O₃ by 2.2 Å, and another search could end elsewhere.", "The crystals have begun to react or mix, and the values include that. These atoms have lost at least half of their shortest bonds to their own crystal, and are bonded to the other: 1 F of BaNiF₆ (from Ni to Sc)."]}, "run_times": ["structure search with the learned potential PET-MAD and D3 (304 atoms): 1,433 s on 16 vCPUs (AMD EPYC).", "r²SCAN+rVV10 potentials and edges of a bulk crystal in our DFT code, 2 runs (8 to 40 atoms): 6 to 10 s each on 16 vCPUs (AMD EPYC, Intel Xeon).", "HSE06 band edges of a bulk crystal in our DFT code (8 atoms): 9 s on 16 vCPUs (AMD EPYC).", "HSE06 band edges of a bulk crystal in our DFT code (40 atoms): 41 s on 60 vCPUs (AMD EPYC).", "r²SCAN+rVV10 relaxation of a slab in our DFT code, 6 runs (144 to 304 atoms): 194 to 3,878 s each on 16 vCPUs (Intel Xeon).", "r²SCAN+rVV10 single point of a slab in our DFT code, 5 runs (144 to 304 atoms): 86 to 614 s each on 16 vCPUs (Intel Xeon)."]}